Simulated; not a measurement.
{"formula": "MgNi2In2", "space_group": "P-3m1", "property": "orbital make-up of the electronic states", "method": {"name": "r²SCAN, with Löwdin's projections of the states", "program": "our DFT code", "known_error": "In our tests on 61 crystals, our DFT code and VASP agreed within 0.05 eV on a centre and 1 point on a share nine times in ten, but another choice of orbitals often changes a share by 10 to 60% of itself, and typically moves a centre by 0.1 eV, or by 0.3 for an early metal's d and 0.7 for a metal's p."}, "notes": ["Our DFT code projects the states on free atoms' orbitals, made orthogonal by Löwdin's method, and our own script averages over energy, so counts and shares are approximate.", "A shell's centre is the mean energy of the middle 80% of its filled states, over all its element's atoms, and its marks are the means around their 10% and 90% points. Its count includes its share of the bonds, so a formally empty shell has one too.", "Energies are from the Fermi level, and states are counted down to −12 eV, or −17 for In 5s and In 5p. A shell may have gaps between its marks, so its centre is a mean and needn't be a level. Weight in a distant band can pull a mark far out, and the centre too.", "Densities of states are of both spins, and are converged to about 5%, except beside narrow peaks and in dips. Those at the Fermi level are averaged over about 0.1 eV, so beside a steep edge they take in its tail.", "The rest of the states lies in shells that aren't named, such as most elements' outer s, or in no orbital, as between the atoms. Most metals' empty p shells aren't projected on, so their neighbours' counts and shares take in part of that weight.", "These states are calculated without spin–orbit coupling, which would split In 5p."], "caution": "The crystal's structure or ground state is in some doubt; see the notes after the results.", "values": {"filled_shells": {"Ni 3d": {"electrons_per_atom": 9.0, "centre_eV": -1.52, "lower_mark_eV": -2.6, "upper_mark_eV": -0.7}, "In 5s": {"electrons_per_atom": 1.2, "centre_eV": -5.97, "lower_mark_eV": -8.6, "upper_mark_eV": -2.5}, "In 5p": {"electrons_per_atom": 2.5, "centre_eV": -3.09, "lower_mark_eV": -6.8, "upper_mark_eV": -0.6}}, "states_at_the_fermi_level_per_eV_per_atom": 0.42, "mean_states_per_eV_per_atom_in_ranges_from_the_fermi_level": {"−1.5 to 0 eV": 1.49, "−0.3 to 0 eV": 0.58, "0 to 0.3 eV": 0.36, "0 to 1.5 eV": 0.27}, "shares_at_the_fermi_level_percent": {"Ni 3d": 47, "In 5p": 35, "In 5s": 5, "the rest": 13}, "states_at_the_fermi_level_per_eV_per_atom_of_its_element": {"Ni 3d": 0.49, "In 5s": 0.055, "In 5p": 0.36}}, "structure": {"cell": {"a": 4.34, "c": 5.229}, "sites": [["Mg", "1a", 0, 0, 0], ["Ni", "2d", "1/3", "2/3", 0.1436], ["In", "2d", "1/3", "2/3", 0.6535]], "relaxed_in": "r²SCAN", "starting_structure": "a guess, made by putting other elements into another crystal's structure, and relaxing or resizing it with learned potentials"}, "ground_state": {"method": "r²SCAN", "program": "our DFT code", "energy_above_hull_meV_per_atom": 4, "magnetic_order": "none"}, "notes_on_the_results": {"notes": ["Within 1.5 eV of the Fermi level the density of states, per eV and atom and averaged over about 0.1 eV, is highest (3.83) at −1.10 eV. It stays above half of that from −1.43 to −0.93 eV. Within 1.5 eV of the Fermi level it is lowest (0.19) at the upper end of that range.", "The remaining notes are on the crystal's structure and ground state.", "Learned potentials relaxed some other structures of this formula and put them higher, and DFT didn't calculate them, so one may still be lower."]}, "run_times": {"this_property": ["Our DFT code, r²SCAN single point with density of states (5 atoms, 700 k-points, 4,212-point k-mesh for the density of states): 30 s on 4 vCPUs (AMD EPYC)."]}}